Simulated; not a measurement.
{"formula": "Sc2Ir3Zn", "space_group": "P-3m1", "property": "plasma frequency and Fermi velocity", "method": {"name": "r²SCAN", "program": "The DFT code and BoltzTraP2 26.3.1", "known_error": "In our tests on 28 metals, its plasma frequencies missed the measured ones by 13% in the median and were mostly too high, most of all in the magnets Fe and FeSn, at 1.7 and 2.6 times the measured."}, "notes": ["BoltzTraP2 interpolated the bands from 231 irreducible k-points. The sums over the Fermi surface are at 300 K, without spin–orbit coupling. The plasma frequency is Drude's, unscreened. All electrons are taken to have one mean free path λ, which isn't calculated. Correlations that make electrons heavier are left out."], "structure": {"cell": {"a": 4.459, "c": 5.392}, "sites": [["Sc", "2d", "1/3", "2/3", 0.1796], ["Ir", "1a", 0, 0, 0], ["Ir", "2d", "1/3", "2/3", 0.67], ["Zn", "1b", 0, 0, 0.5]], "relaxed_in": "r²SCAN", "starting_structure": "a guess, made by putting other elements into another crystal's structure, and relaxing or resizing it with learned potentials"}, "values": {"plasma_frequency_eV": 5.99, "rms_fermi_velocity_1e5_m_per_s": 8.54, "resistivity_times_mean_free_path_1e-16_ohm_m2": 12.1}, "ground_state": {"method": "r²SCAN", "program": "dft", "energy_above_hull_meV_per_atom": 13, "magnetic_order": "none"}, "notes_on_the_results": {"notes": ["On their own k-mesh, these sums have 0.29 states per eV and atom at the Fermi level.", "The resistivity times λ is 12.1 × 10⁻¹⁶ Ω m² in the ab plane and 12.3 along c, with a harmonic mean of 12.1."]}, "run_times": {"this_property": ["r²SCAN single point with band energies, 3 runs (6 atoms, 486 k-points): from 13 s (bands at 101 k-points) to 21 s (bands at 320 k-points) on 4 vCPUs (AMD EPYC), summing to 49 s.", "BoltzTraP2, band interpolation and Boltzmann transport, 2 runs (6 atoms, 3 bands): 7 s (231 irreducible k-points) and 8 s (101 irreducible k-points) on 4 vCPUs (AMD EPYC).", "Together these used 4.3 vCPU-minutes."]}}